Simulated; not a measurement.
{"series": "Adsorption of OH on bixbyite Y₂O₃(111)", "what_changes": "how the surface is ended", "about": "These values are gathered from the members' own records, and the series may have further members that aren't given here. A pair of members is compared in the methods that have both. The methods disagree on it if two put it in opposite orders, each by more than any stated margin, and it's otherwise too close to tell if one is within that margin. Signs are counted likewise. A percentage is null where the mean size is within the margin. Agreement between methods doesn't show that they're right.", "quantities": [{"quantity": "adsorption energy, in eV", "methods_and_checks": ["Plane-wave PAW DFT, with one adsorbate in a periodic slab's cell. A learned potential proposed the poses, r²SCAN+rVV10 relaxed the best, and the other functionals took its lowest structure, which they relaxed again on metals and left as it was elsewhere, so another form may be lower in them. Each value is for the lowest structure found in which the adsorbate stays whole, counted from the clean slab and the free adsorbate, and is negative for binding. A member that reacted in every start, or in effect in its lowest structure, is missing. Reactions weren't searched for and no barrier was calculated, so a member with no remark on a lower product may be only metastable too. Members can also differ in their cell, as each one's coverage shows, and unlike surfaces in their slab's thickness and in how fully they're ended."], "members": [{"member": "bare bixbyite Y₂O₃(111)", "note": "0.5 per nm²; O bonded to the surface's Y at 2.42 Å; its class is unchecked against measurements", "r²SCAN+rVV10": -2.5, "rev-vdW-DF2": -2.6, "RPBE-D3": -2.31, "HSE06-D3": -2.22, "ωB97M-V": -2.39}, {"member": "fluorinated bixbyite Y₂O₃(111), with 3.1 bridging F per nm²", "note": "0.5 per nm²; O bonded to the surface's Y at 2.31 Å, with 2 Y–F bonds of the slab opened; its class is unchecked against measurements; its own record has a doubt", "r²SCAN+rVV10": -1.97, "rev-vdW-DF2": -2.15, "RPBE-D3": -1.89, "HSE06-D3": -1.69}, {"member": "fluorinated bixbyite Y₂O₃(111), with 9.3 F per nm²", "note": "0.5 per nm²; O bonded to the surface's Y at 2.36 Å, hydrogen-bonded, with 2 Y–F bonds of the slab opened; this state may have a partly filled band, so its energy may depend more than usual on the coverage; its class is unchecked against measurements; its own record has a doubt", "rev-vdW-DF2": -1.83, "RPBE-D3": -1.46, "HSE06-D3": -0.77}, {"member": "hydroxylated bixbyite Y₂O₃(111), with 3.1 bridging OH per nm²", "note": "0.5 per nm²; O bonded to the surface's Y at 2.54 Å; its class is unchecked against measurements; its own record has a doubt", "r²SCAN+rVV10": -1.85, "rev-vdW-DF2": -2.15, "RPBE-D3": -1.87, "HSE06-D3": -1.15}]}]}